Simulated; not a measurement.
{"series": "The Σ17 (530)[001] symmetric tilt boundary in CsCl type crystals", "what_changes": "the crystal", "about": "These values are gathered from the members' own records, and the series may have further members that aren't given here. A pair of members is compared in the methods that have both. The methods disagree on it if two put it in opposite orders, each by more than any stated margin, and it's otherwise too close to tell if one is within that margin. Signs are counted likewise. A percentage is null where the mean size is within the margin. Agreement between methods doesn't show that they're right.", "quantities": [{"quantity": "the boundary's energy, in J/m²", "methods_and_checks": [{"for": ["CoAl"], "about": "DFT at 0 K in the DFT code, on the lowest form that a search with potentials found, but for any that was set aside. The boundary has the crystal's own composition. The parted faces keep the boundary's repeat, with no larger reconstruction, and may keep part of the boundary. A larger repeat or a further search may find a weaker cut. Our energies of conducting compounds' boundaries have no lab check, as we found no usable measurement."}, {"for": ["IrAl", "NiAl", "RhAl", "RuAl"], "about": "DFT at 0 K in the DFT code, on the lowest form that a search with potentials found, but for any that was set aside. r²SCAN relaxed it, and PBEsol and RPBE are single points, scaled to their own bulk volumes. The boundary has the crystal's own composition. The parted faces keep the boundary's repeat, with no larger reconstruction, and may keep part of the boundary. A larger repeat or a further search may find a weaker cut. Our energies of conducting compounds' boundaries have no lab check, as we found no usable measurement."}], "members": [{"member": "CoAl"}, {"member": "IrAl", "r²SCAN": 1.499, "PBEsol": 1.461, "RPBE": 1.281}, {"member": "NiAl", "r²SCAN": 1.209, "PBEsol": 1.14, "RPBE": 0.996}, {"member": "RhAl", "r²SCAN": 1.626, "PBEsol": 1.577, "RPBE": 1.38}, {"member": "RuAl", "note": "The grains are distorted even in their middles (an atom's neighbours lie up to 0.13 Å from their places), so the two boundaries interact. ", "r²SCAN": 1.471, "PBEsol": 1.486, "RPBE": 1.324}]}, {"quantity": "the work of separation, in J/m²", "methods_and_checks": [{"for": ["CoAl"], "about": "DFT at 0 K in the DFT code, on the lowest form that a search with potentials found, but for any that was set aside. The boundary has the crystal's own composition. The parted faces keep the boundary's repeat, with no larger reconstruction, and may keep part of the boundary. A larger repeat or a further search may find a weaker cut. Our energies of conducting compounds' boundaries have no lab check, as we found no usable measurement."}, {"for": ["IrAl", "NiAl", "RhAl", "RuAl"], "about": "DFT at 0 K in the DFT code, on the lowest form that a search with potentials found, but for any that was set aside. r²SCAN relaxed it, and PBEsol and RPBE are single points, scaled to their own bulk volumes. The boundary has the crystal's own composition. The parted faces keep the boundary's repeat, with no larger reconstruction, and may keep part of the boundary. A larger repeat or a further search may find a weaker cut. Our energies of conducting compounds' boundaries have no lab check, as we found no usable measurement."}], "members": [{"member": "CoAl"}, {"member": "IrAl", "r²SCAN": 3.16, "PBEsol": 3.36, "RPBE": 2.6}, {"member": "NiAl", "r²SCAN": 3.06, "PBEsol": 3.2, "RPBE": 2.48}, {"member": "RhAl", "r²SCAN": 2.92, "PBEsol": 3.14, "RPBE": 2.38}, {"member": "RuAl", "note": "The grains are distorted even in their middles (an atom's neighbours lie up to 0.13 Å from their places), so the two boundaries interact. ", "r²SCAN": 3.64, "PBEsol": 3.85, "RPBE": 3.06}]}, {"quantity": "the excess volume, in Å³/Å²", "methods_and_checks": [{"for": ["CoAl"], "about": "DFT at 0 K in the DFT code, on the lowest form that a search with potentials found, but for any that was set aside. The boundary has the crystal's own composition. The parted faces keep the boundary's repeat, with no larger reconstruction, and may keep part of the boundary. A larger repeat or a further search may find a weaker cut. Our energies of conducting compounds' boundaries have no lab check, as we found no usable measurement."}, {"for": ["IrAl", "NiAl", "RhAl", "RuAl"], "about": "DFT at 0 K in the DFT code, on the lowest form that a search with potentials found, but for any that was set aside. r²SCAN relaxed it, and PBEsol and RPBE are single points, scaled to their own bulk volumes. The boundary has the crystal's own composition. The parted faces keep the boundary's repeat, with no larger reconstruction, and may keep part of the boundary. A larger repeat or a further search may find a weaker cut. Our energies of conducting compounds' boundaries have no lab check, as we found no usable measurement."}], "members": [{"member": "CoAl"}, {"member": "IrAl", "r²SCAN": 0.42}, {"member": "NiAl", "r²SCAN": 0.32}, {"member": "RhAl", "r²SCAN": 0.46}, {"member": "RuAl", "note": "The grains are distorted even in their middles (an atom's neighbours lie up to 0.13 Å from their places), so the two boundaries interact. ", "r²SCAN": 0.23}]}]}